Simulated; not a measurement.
{"material": "Pnma IrGe(001) on Pna2₁ CdP₂(100)", "family": "metals on semiconductors and insulators", "design": {"substrate": "CdP2", "film": "IrGe", "fit": 1}, "method": "One abrupt interface between two stoichiometric slabs in vacuum, at 0 K, with the film strained to the substrate. Each crystal was relaxed beforehand in r²SCAN+rVV10 in VASP. The learned potential PET-MAD ranked its faces and endings, and with D3 chose the arrangement, and but for a ferromagnet set the film's thinning and inner displacements and each slab's far face, which DFT holds as they are. r²SCAN+rVV10 in our DFT code (PAW, 480 eV, dipole correction) relaxed up to 6 Å on each side of the interface, and the same atoms of each slab alone, for up to three pairs of endings. The values are those of the pair with the highest work of separation less what its two cuts cost in the potential. Band edges are those of the unstrained bulk crystals in HSE06, plus any spin–orbit shift from r²SCAN in VASP, lined up by the atoms' potentials in each slab's middle, and followed to the interface along any field there.", "check_against_measurements": {"summary": "The barriers were compared with published measurements on 249 pairs, whatever face was measured and with a pair's two barriers related by its measured gap, and were 0.45 eV off for electrons and 0.53 for holes (root mean square), with the largest misses on wide gaps. Their differences between two substrates under one metal beat predicting none, though for electrons only narrowly without the gaps of over 5 eV, but those between two metals on one substrate didn't: they were 0.44 eV off against 0.38, though 70% of those measured at 0.2 eV or more had the right sign. The works were compared with those of 62 pairs, mostly from liquid drops on ceramics or glass and then raised by 28% (the median by which the solid metals' calculated surface energies exceed their liquids' measured surface tensions), and were 0.76 J/m² too high on average, most of all on nitrides, SiC and diamond, and their differences were worse than predicting none (1.04 against 0.54 J/m²). The dipole is unchecked. Where two metals' barriers were calculated to differ by 0.65 eV or more, the measured difference was typically a third of that, so a ranking of metals is the calculation's, and may not hold in real contacts. The 25 electron barriers that were calculated at 0.6 eV or less, with 1.5 eV or more for holes, were 0.5 eV too low on average. About a fifth of the library was added after this comparison: most of its magnets, ordered alloys and semimetals, every crystal of over 24 atoms, and those with Pr, Nd or a noble gas. Eleven electron barriers with those metals, seven of them Cr's, were then 0.77 eV off, or 0.43 without Cr on BN, which was 2.2 eV too low. Three more were stopped unfinished.", "properties": {"electron barrier": {"bar": "missed, with an error in a change of substrate of 0.63 eV, against a bar of 0.40 and 1.31 for predicting no change", "least_change_taken_as_resolved": "0.65 eV"}, "hole barrier": {"bar": "missed, with an error in a change of substrate of 0.80 eV, against a bar of 0.40 and 1.71 for predicting no change", "least_change_taken_as_resolved": "0.8 eV"}}, "failed": {"a barrier's change between two metals on one substrate": "an error of 0.44 eV, against a bar of 0.40 and 0.38 for predicting no change", "work of separation": "an error in a change of 1.04 J/m², against a bar of 0.45 and 0.54 for predicting no change"}}, "known_limit": "Against measurements of liquid metals on crystals with a gap, this method's works of separation did worse than predicting no change. They are those of ideal, clean faces, and can be many times the measured ones, above all on diamond, SiC and nitrides.", "warnings": ["Nothing tests whether the two crystals would react, or whether this interface could be grown. Other faces, endings or oxygen contents can give very different values."], "substrate": {"formula": "CdP2", "space_group": "Pna2_1", "lattice_lengths_A": [9.919, 5.402, 5.17], "face": "(100)", "cells_in_the_ending": 1, "outer_planes_before_relaxing": "Cd, P at 0.3 Å, P₂ at 1.5 Å, P at 2.7 Å", "hse06_gap_eV": 2.12, "spin_orbit_coupling_included": true, "bare_ionisation_energy_eV": 5.06, "bare_electron_affinity_eV": 2.94}, "film": {"formula": "IrGe", "space_group": "Pnma", "lattice_lengths_A": [5.56, 3.551, 6.255], "face": "(001)", "cells_in_the_ending": 1, "outer_planes_before_relaxing": "Ge, Ir at 0.8 Å, Ir at 1.3 Å, Ge at 2.2 Å", "bare_work_function_eV": 4.73}, "fit": "3 cells of IrGe(001) on 2 of CdP₂(100), with [100] along [010], in 55.9 Å² and 96 atoms; the film is strained by −2.8% and −2.9% in the plane and +3.1% along its normal", "values": {"electron_barrier_eV": 0.99, "hole_barrier_eV": 1.13, "work_of_separation_J_per_m2": 1.49, "shortest_distance_across_A": 2.38, "interface_dipole_eV": 0.8}, "standard_errors": {}, "definitions": {"electron_barrier_eV": "The substrate's conduction edge less the Fermi level.", "hole_barrier_eV": "The Fermi level less the substrate's valence edge.", "work_of_separation_J_per_m2": "The energy to part the interface into two relaxed slabs, with the film still strained.", "shortest_distance_across_A": "The shortest distance between an atom of the substrate and one of the film.", "interface_dipole_eV": "How far joining raises the film's levels against the substrate's, from where a common vacuum level puts them."}, "search": ["the learned potential PET-MAD, with D3's dispersion, relaxed 32 placings, and has a work of separation of 1.58 J/m² for this one", "CdP₂ ends, before relaxing and in one cell of its face, in Cd, P at 0.3 Å, P₂ at 1.5 Å, P at 2.7 Å", "IrGe ends, before relaxing and in one cell of its face, in Ge, Ir at 0.8 Å, Ir at 1.3 Å, Ge at 2.2 Å"], "other_endings": [], "bonding": "shortest distance across 2.38 Å (Ir–P, the film's atom first); contacts within 1.17 times their covalent radii and 0.7 Å of both atoms' shortest: Ir–P 3.6 per nm² at 2.38–2.88 Å, Ge–P 1.8 per nm² at 2.38 Å, Ge–Cd 3.6 per nm² at 2.71–2.76 Å, Ir–Cd 7.2 per nm² at 2.77–2.87 Å", "structure": {"cell_A": [[0.0, 5.402, 0.0], [-10.34, 0.0, 0.0], [0.0, 0.0, 44.8]], "symbols": "Cd P P P P Cd Cd P P P P Cd Cd P P P P Cd Cd P P P P Cd Cd P P P P Cd Cd P P P P Cd Cd P P P P Cd Cd P P P P Cd Ge Ir Ir Ge Ge Ir Ir Ge Ge Ir Ir Ge Ge Ir Ir Ge Ge Ir Ir Ge Ge Ir Ir Ge Ge Ir Ir Ge Ge Ir Ir Ge Ge Ir Ir Ge Ge Ir Ir Ge Ge Ir Ir Ge Ge Ir Ir Ge", "substrate_atoms": 48, "positions_from_the_learned_potential_A": [[-2.38, 0.64, 7.31], [-0.65, 2.5, 7.02], [-1.76, 3.84, 8.32], [-4.46, 1.5, 8.47], [-3.38, 3.02, 9.57], [-5.16, 4.85, 9.91], [-2.58, 2.16, 11.81], [-0.79, 0.32, 12.14], [-1.81, 4.18, 13.27], [-4.4, 1.23, 13.39], [-3.38, 5.08, 14.51], [-5.17, 3.24, 14.85], [-2.58, 0.54, 16.77], [-0.79, 2.38, 17.1], [-1.81, 3.93, 18.23], [-4.4, 1.48, 18.35], [-3.38, 3.02, 19.47], [-5.17, 4.86, 19.81], [-2.6, 2.1, 21.69], [-0.83, 0.28, 22.0], [-1.67, 4.01, 23.07], [-4.16, 0.96, 23.51], [-3.32, 4.48, 24.41], [-5.67, 3.35, 24.83], [-7.55, 0.64, 7.31], [-5.82, 2.5, 7.02], [-6.93, 3.84, 8.32], [-9.63, 1.5, 8.47], [-8.55, 3.02, 9.57], [-10.33, 4.85, 9.91], [-7.75, 2.16, 11.81], [-5.96, 0.32, 12.14], [-6.98, 4.18, 13.27], [-9.57, 1.23, 13.39], [-8.55, 5.08, 14.51], [-10.34, 3.24, 14.85], [-7.75, 0.54, 16.77], [-5.96, 2.38, 17.1], [-6.98, 3.93, 18.23], [-9.57, 1.48, 18.35], [-8.55, 3.02, 19.47], [-10.34, 4.86, 19.81], [-7.62, 2.14, 21.63], [-5.82, 0.37, 22.16], [-7.11, 4.29, 23.08], [-9.56, 1.3, 23.08], [-8.58, 5.32, 24.39], [-10.25, 3.19, 24.68], [-9.58, 3.4, 37.78], [-0.97, 5.0, 36.98], [-0.96, 2.26, 36.54], [-9.58, 0.65, 35.61], [-0.97, 3.92, 34.72], [-9.58, 2.28, 33.8], [-9.58, 4.98, 33.3], [-0.96, 1.25, 32.4], [-9.58, 3.32, 31.47], [-0.95, 4.99, 30.58], [-0.96, 2.29, 30.06], [-9.59, 0.61, 29.13], [-1.03, 3.98, 28.26], [-9.77, 2.25, 27.33], [-9.68, 4.93, 26.75], [-1.05, 1.12, 25.92], [-2.69, 3.4, 37.78], [-4.41, 5.0, 36.98], [-4.41, 2.26, 36.54], [-2.69, 0.65, 35.61], [-4.41, 3.92, 34.72], [-2.69, 2.28, 33.8], [-2.69, 4.98, 33.3], [-4.41, 1.25, 32.4], [-2.69, 3.32, 31.47], [-4.39, 4.98, 30.59], [-4.41, 2.27, 30.08], [-2.67, 0.63, 29.17], [-4.29, 3.93, 28.31], [-2.64, 2.26, 27.39], [-2.74, 4.95, 26.63], [-4.38, 1.21, 26.0], [-6.13, 3.4, 37.78], [-7.86, 5.0, 36.98], [-7.86, 2.26, 36.54], [-6.13, 0.65, 35.61], [-7.86, 3.92, 34.72], [-6.14, 2.28, 33.8], [-6.14, 4.98, 33.3], [-7.86, 1.25, 32.4], [-6.13, 3.32, 31.47], [-7.89, 5.0, 30.57], [-7.87, 2.3, 30.03], [-6.14, 0.66, 29.23], [-7.89, 3.85, 28.13], [-5.99, 2.35, 27.37], [-6.03, 5.03, 27.0], [-7.84, 1.19, 26.34]], "relaxed_positions_A": [[-2.38, 0.64, 7.31], [-0.65, 2.5, 7.02], [-1.76, 3.84, 8.32], [-4.46, 1.5, 8.47], [-3.38, 3.02, 9.57], [-5.16, 4.85, 9.91], [-2.58, 2.16, 11.81], [-0.79, 0.32, 12.14], [-1.81, 4.18, 13.27], [-4.4, 1.23, 13.39], [-3.38, 5.08, 14.51], [-5.17, 3.24, 14.85], [-2.58, 0.54, 16.77], [-0.79, 2.38, 17.1], [-1.81, 3.93, 18.23], [-4.4, 1.48, 18.35], [-3.38, 3.02, 19.47], [-5.17, 4.86, 19.81], [-2.68, 2.11, 21.77], [-0.91, 0.27, 22.01], [-1.76, 4.05, 23.16], [-4.27, 1.06, 23.57], [-3.39, 4.65, 24.54], [-5.63, 3.31, 24.84], [-7.55, 0.64, 7.31], [-5.82, 2.5, 7.02], [-6.93, 3.84, 8.32], [-9.63, 1.5, 8.47], [-8.55, 3.02, 9.57], [-10.33, 4.85, 9.91], [-7.75, 2.16, 11.81], [-5.96, 0.32, 12.14], [-6.98, 4.18, 13.27], [-9.57, 1.23, 13.39], [-8.55, 5.08, 14.51], [-10.34, 3.24, 14.85], [-7.75, 0.54, 16.77], [-5.96, 2.38, 17.1], [-6.98, 3.93, 18.23], [-9.57, 1.48, 18.35], [-8.55, 3.02, 19.47], [-10.34, 4.86, 19.81], [-7.61, 2.08, 21.61], [-5.8, 0.34, 22.13], [-7.08, 4.23, 23.03], [-9.6, 1.31, 23.05], [-8.57, 5.27, 24.27], [-10.22, 3.25, 24.71], [-9.59, 3.46, 37.86], [-0.97, 5.06, 37.07], [-0.97, 2.32, 36.62], [-9.59, 0.71, 35.7], [-0.97, 3.98, 34.81], [-9.59, 2.34, 33.89], [-9.59, 5.04, 33.39], [-0.97, 1.31, 32.48], [-9.58, 3.38, 31.56], [-0.97, 5.02, 30.7], [-0.98, 2.31, 30.18], [-9.61, 0.71, 29.23], [-1.02, 4.03, 28.43], [-9.71, 2.3, 27.35], [-9.77, 4.92, 26.87], [-1.01, 1.11, 25.92], [-2.69, 3.46, 37.86], [-4.42, 5.06, 37.07], [-4.41, 2.32, 36.62], [-2.69, 0.71, 35.7], [-4.42, 3.98, 34.81], [-2.69, 2.34, 33.89], [-2.69, 5.04, 33.39], [-4.42, 1.31, 32.48], [-2.69, 3.38, 31.56], [-4.42, 5.03, 30.65], [-4.4, 2.31, 30.17], [-2.68, 0.65, 29.22], [-4.31, 3.78, 28.28], [-2.42, 2.32, 27.44], [-2.73, 5.0, 26.8], [-4.36, 1.41, 26.39], [-6.14, 3.46, 37.86], [-7.86, 5.06, 37.07], [-7.86, 2.32, 36.62], [-6.14, 0.71, 35.7], [-7.86, 3.98, 34.81], [-6.14, 2.34, 33.89], [-6.14, 5.04, 33.39], [-7.86, 1.31, 32.48], [-6.14, 3.38, 31.56], [-7.87, 5.05, 30.61], [-7.86, 2.36, 30.12], [-6.13, 0.73, 29.27], [-7.94, 4.02, 28.27], [-6.32, 2.43, 27.38], [-5.99, 5.08, 27.07], [-7.91, 1.03, 26.24]], "largest_force_eV_per_A": 0.033}, "run_times": ["structure search with the learned potential PET-MAD and D3 (96 atoms): 185 s on 16 vCPUs (AMD EPYC).", "r²SCAN+rVV10 potentials and edges of a bulk crystal in our DFT code (12 atoms): 7 s on 16 vCPUs (AMD EPYC).", "HSE06 band edges of a bulk crystal in our DFT code (12 atoms): 13 s on 16 vCPUs (AMD EPYC).", "r²SCAN+rVV10 relaxation of a slab in our DFT code, 3 runs (48 to 96 atoms): 35 to 457 s each on 16 vCPUs (AMD EPYC, Intel Xeon).", "r²SCAN+rVV10 single point of a slab in our DFT code, 3 runs (48 to 96 atoms): 40 to 274 s each on 16 vCPUs (AMD EPYC)."]}